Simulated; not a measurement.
{"material": "I-42m Cu₂HgGeS₄(001) on R-3m Ba₃V₂O₈(01-12)", "family": "junctions of semiconductors and insulators", "design": {"substrate": "Ba3V2O8", "film": "Cu2HgGeS4", "fit": 1}, "method": "One abrupt interface between two stoichiometric slabs in vacuum, at 0 K, with the film strained to the substrate. Indices are on the axes of each space group's standard setting. Each crystal was relaxed beforehand in r²SCAN+rVV10 in VASP. The learned potential PET-MAD ranked its faces and endings, and with D3 chose the arrangement, and but for magnetic metals and some other magnets set the film's thinning and inner displacements and each slab's far face, which DFT holds as they are. r²SCAN+rVV10 in our DFT code (PAW, 480 eV, dipole correction) relaxed up to 6 Å on each side of the interface, and the same atoms of each slab alone, for up to three pairs of endings. The values are those of the pair with the highest work of separation less the cost of its two cuts, which is the potential's less what the bare slabs gain in DFT. Band edges are those of the unstrained bulk crystals in HSE06, plus any spin–orbit shift from r²SCAN in VASP, lined up by the atoms' potentials in each slab's middle, and followed to the interface along any field there.", "check_against_measurements": {"summary": "The valence offsets were compared with published measurements on 103 pairs, whatever face was measured, and the conduction offsets on 40, many of them derived from measured gaps. They were 0.91 and 0.93 eV off (root mean square). Half of the valence offsets were within 0.38 eV, but 19 missed by over 1 eV, and the worst by 3.9 eV. Sorted afterwards, those with a face that is said to be made neutral by a partly filled plane, or with a warning of a field, did no better than predicting no change, and those with a gap of over 6 eV were about 1.2 eV off. The work and the dipole are unchecked. About a fifth of the library was added after this comparison: most of its magnets, ordered alloys and semimetals, every crystal of over 24 atoms, and those with Pr, Nd or a noble gas.", "properties": {"valence offset": {"bar": "missed, with a mean error in a change of 0.92 eV, against a bar of 0.35 and 1.76 for predicting no change", "least_change_taken_as_resolved": "0.95 eV"}, "conduction offset": {"bar": "missed, with a mean error in a change of 0.70 eV, against a bar of 0.35 and 1.42 for predicting no change", "least_change_taken_as_resolved": "0.95 eV"}}}, "warnings": ["Spin–orbit coupling may close or invert Cu₂HgGeS₄'s gap, which these edges don't allow for, so they may be out by a few tenths of an eV.", "Nothing tests how far the two crystals would react in time, or whether this interface could be grown. Other faces, endings or oxygen contents can give very different values."], "caution": "Some of these results are doubtful; see the notes after them.", "substrate": {"formula": "Ba3V2O8", "space_group": "R-3m", "lattice_lengths_A": [5.751, 5.751, 21.286], "face": "(01-12)", "cells_in_the_ending": 1, "outer_planes_before_relaxing": "BaO, O at 0.5 Å, V at 1.2 Å, BaO₄ at 2.1 Å", "on_the_relaxed_bare_face": "each element's outermost atom lies at a depth of 0.0 Å for O, 0.5 Å for Ba and 1.3 Å for V", "hse06_gap_eV": 5.34, "r2scan_rvv10_gap_without_spin_orbit_coupling_eV": 4.16, "spin_orbit_coupling_included": true, "bare_ionisation_energy_eV": 6.84, "bare_electron_affinity_eV": 1.5}, "film": {"formula": "Cu2HgGeS4", "space_group": "I-42m", "lattice_lengths_A": [5.491, 5.491, 10.44], "face": "(001)", "cells_in_the_ending": 1, "outer_planes_before_relaxing": "Cu, S₂ at 1.2 Å, HgGe at 2.6 Å (the cut goes through a plane of Cu₂, and leaves it partly filled, with Cu)", "on_the_relaxed_bare_face": "each element's outermost atom lies at a depth of 0.0 Å for Cu, 0.0 Å for S, 1.4 Å for Hg and 1.5 Å for Ge", "note": "The lattice lengths are the unstrained crystal's, and the bare levels the strained film's.", "hse06_gap_eV": 1.08, "r2scan_rvv10_gap_without_spin_orbit_coupling_eV": 0.31, "spin_orbit_coupling_included": true, "bare_ionisation_energy_eV": 5.55, "bare_electron_affinity_eV": 4.47}, "fit": "3 cells of Cu₂HgGeS₄(001) on 2 of Ba₃V₂O₈(01-12), with [010] along [2-1-10], in 90.1 Å² and 224 atoms; the film is strained by +4.7% and −4.9% in the plane and +0.4% along its normal", "values": {"valence_offset_eV": 2.64, "conduction_offset_eV": -1.62, "work_of_separation_J_per_m2": 0.66, "shortest_distance_across_A": 1.93, "interface_dipole_eV": 1.35, "alignment": "straddling (type I), with the lower conduction edge in Cu₂HgGeS₄ and the higher valence edge in Cu₂HgGeS₄"}, "standard_errors": {}, "definitions": {"valence_offset_eV": "The film's valence edge less the substrate's.", "conduction_offset_eV": "The film's conduction edge less the substrate's.", "work_of_separation_J_per_m2": "The energy to part the interface into two relaxed slabs, with the film still strained.", "shortest_distance_across_A": "The shortest distance between an atom of the substrate and one of the film.", "interface_dipole_eV": "How far joining raises the film's levels against the substrate's, from where a common vacuum level puts them."}, "search": ["the learned potential PET-MAD, with D3's dispersion, relaxed 32 placings, and has a work of separation of 0.70 J/m² for this one", "Ba₃V₂O₈ ends, before relaxing and in one cell of its face, in BaO, O at 0.5 Å, V at 1.2 Å, BaO₄ at 2.1 Å", "Cu₂HgGeS₄ ends, before relaxing and in one cell of its face, in Cu, S₂ at 1.2 Å, HgGe at 2.6 Å (the cut goes through a plane of Cu₂, and leaves it partly filled, with Cu)"], "other_endings": [], "bonding": "shortest distance across 1.93 Å (Cu–O, the film's atom first); contacts within 1.17 times their covalent radii and 0.7 Å of both atoms' shortest: Cu–O 3.3 per nm² at 1.93–2.05 Å, S–Ba 4.4 per nm² at 3.15–3.27 Å", "structure": {"cell_A": [[5.751, 0.0, 0.0], [0.0, 15.667, 0.0], [0.0, 0.0, 57.6]], "symbols": "O Ba O V O O Ba O O V O Ba O O Ba O V O O Ba O O V O Ba O O Ba O V O O Ba O O V O Ba O O Ba O V O O Ba O O V O Ba O O Ba O V O O Ba O O V O Ba O O Ba O V O O Ba O O V O Ba O O Ba O V O O Ba O O V O Ba O O Ba O V O O Ba O O V O Ba O Cu S S Hg Ge S S Cu Cu S S Hg Ge S S Cu Cu S S Hg Ge S S Cu Cu S S Hg Ge S S Cu Cu S S Hg Ge S S Cu Cu S S Hg Ge S S Cu Cu S S Hg Ge S S Cu Cu S S Hg Ge S S Cu Cu S S Hg Ge S S Cu Cu S S Hg Ge S S Cu Cu S S Hg Ge S S Cu Cu S S Hg Ge S S Cu Cu S S Hg Ge S S Cu Cu S S Hg Ge S S Cu Cu S S Hg Ge S S Cu", "substrate_atoms": 104, "positions_from_the_learned_potential_A": [[5.74, 6.18, 6.89], [2.87, 5.49, 7.46], [5.72, 1.03, 7.7], [5.74, 7.28, 8.19], [1.46, 3.85, 8.99], [4.29, 3.85, 9.0], [2.88, 1.53, 9.22], [4.3, 7.01, 9.15], [1.45, 7.02, 9.13], [0.0, 3.64, 9.87], [0.0, 2.11, 10.63], [2.88, 5.39, 10.98], [5.75, 4.82, 11.12], [2.87, 0.28, 11.55], [0.0, 7.56, 11.71], [2.88, 3.01, 12.05], [2.88, 1.48, 12.77], [4.27, 5.93, 13.47], [1.48, 5.93, 13.47], [0.0, 3.61, 13.61], [1.48, 1.3, 13.75], [4.27, 1.3, 13.75], [2.88, 5.74, 14.45], [2.88, 4.2, 15.17], [5.75, 7.49, 15.46], [2.88, 6.95, 15.66], [0.0, 2.38, 16.07], [2.88, 1.84, 16.27], [0.0, 5.14, 16.56], [0.0, 3.59, 17.28], [1.4, 0.2, 17.98], [4.35, 0.2, 17.98], [2.88, 5.72, 18.12], [4.35, 3.41, 18.26], [1.4, 3.41, 18.26], [0.0, 0.02, 18.96], [5.75, 6.32, 19.69], [2.87, 1.77, 19.99], [5.74, 1.21, 20.19], [2.93, 4.54, 20.59], [0.02, 3.95, 20.76], [2.79, 7.26, 21.17], [2.92, 5.7, 21.85], [4.25, 2.45, 22.46], [1.44, 2.11, 22.61], [5.53, 15.63, 22.57], [1.49, 5.43, 22.74], [4.4, 5.56, 22.72], [2.91, 2.13, 23.5], [3.32, 0.65, 24.26], [0.08, 3.94, 24.37], [2.72, 3.33, 24.69], [5.74, 14.02, 6.89], [2.87, 13.32, 7.46], [5.72, 8.87, 7.7], [5.74, 15.11, 8.19], [1.46, 11.68, 8.99], [4.29, 11.69, 9.0], [2.88, 9.37, 9.22], [4.3, 14.84, 9.15], [1.45, 14.86, 9.13], [0.0, 11.47, 9.87], [0.0, 9.95, 10.63], [2.88, 13.22, 10.98], [5.75, 12.66, 11.12], [2.87, 8.11, 11.55], [0.0, 15.39, 11.71], [2.88, 10.85, 12.05], [2.88, 9.32, 12.77], [4.27, 13.76, 13.47], [1.48, 13.76, 13.47], [0.0, 11.45, 13.61], [1.48, 9.13, 13.75], [4.27, 9.13, 13.75], [2.88, 13.58, 14.45], [2.88, 12.03, 15.17], [5.75, 15.33, 15.46], [2.88, 14.79, 15.66], [0.0, 10.21, 16.07], [2.88, 9.67, 16.27], [0.0, 12.97, 16.56], [0.0, 11.43, 17.28], [1.4, 8.04, 17.98], [4.35, 8.04, 17.98], [2.88, 13.56, 18.12], [4.35, 11.24, 18.26], [1.4, 11.24, 18.26], [0.0, 7.85, 18.96], [0.0, 14.14, 19.67], [2.89, 9.6, 20.0], [0.01, 9.06, 20.18], [2.82, 12.36, 20.59], [5.74, 11.8, 20.74], [2.98, 15.09, 21.18], [2.83, 13.53, 21.86], [4.29, 9.89, 22.64], [1.5, 10.22, 22.52], [0.19, 7.75, 22.52], [1.34, 13.39, 22.71], [4.25, 13.25, 22.76], [2.83, 9.86, 23.55], [2.45, 8.33, 24.25], [5.69, 11.73, 24.3], [3.02, 11.06, 24.73], [2.89, 1.7, 50.71], [1.17, 2.94, 50.67], [4.61, 0.45, 50.67], [2.89, 4.31, 49.31], [0.01, 1.7, 49.2], [4.47, 2.9, 47.79], [1.31, 0.51, 47.79], [0.01, 4.31, 46.58], [2.89, 1.7, 46.65], [4.17, 0.28, 45.41], [1.6, 3.13, 45.41], [0.01, 1.7, 43.99], [2.89, 4.31, 43.99], [1.6, 0.28, 42.57], [4.17, 3.13, 42.57], [2.89, 1.7, 41.34], [0.01, 4.31, 41.4], [1.3, 2.89, 40.17], [4.48, 0.52, 40.17], [2.89, 4.31, 38.75], [0.01, 1.7, 38.75], [4.48, 2.89, 37.33], [1.3, 0.52, 37.33], [0.01, 4.31, 36.1], [2.89, 1.7, 36.16], [4.17, 0.28, 34.93], [1.6, 3.13, 34.93], [0.01, 1.7, 33.51], [2.89, 4.31, 33.51], [1.6, 0.28, 32.09], [4.17, 3.13, 32.09], [2.9, 1.69, 30.86], [5.75, 4.32, 30.9], [1.33, 2.88, 29.71], [4.46, 0.47, 29.72], [2.82, 4.39, 28.24], [0.02, 1.66, 28.34], [4.46, 2.85, 27.03], [1.1, 0.47, 26.78], [2.94, 1.5, 26.13], [2.89, 12.14, 50.71], [1.17, 13.39, 50.67], [4.61, 10.9, 50.67], [2.89, 14.76, 49.31], [0.01, 12.15, 49.2], [4.47, 13.34, 47.79], [1.31, 10.96, 47.79], [0.01, 14.76, 46.58], [2.89, 12.15, 46.65], [4.17, 10.72, 45.41], [1.6, 13.57, 45.41], [0.01, 12.15, 43.99], [2.89, 14.76, 43.99], [1.6, 10.72, 42.57], [4.17, 13.57, 42.57], [2.89, 12.15, 41.34], [0.01, 14.76, 41.4], [1.3, 13.33, 40.17], [4.48, 10.96, 40.17], [2.89, 14.76, 38.75], [0.01, 12.15, 38.75], [4.48, 13.33, 37.33], [1.3, 10.96, 37.33], [0.01, 14.76, 36.1], [2.89, 12.15, 36.16], [4.17, 10.72, 34.93], [1.6, 13.57, 34.93], [0.01, 12.15, 33.51], [2.89, 14.76, 33.51], [1.6, 10.72, 32.09], [4.17, 13.57, 32.09], [2.86, 12.17, 30.87], [0.02, 14.74, 30.95], [1.35, 13.4, 29.7], [4.43, 10.94, 29.78], [2.85, 14.91, 28.1], [5.74, 12.17, 28.45], [4.53, 13.33, 26.94], [1.12, 10.83, 27.1], [2.94, 11.91, 26.54], [2.89, 6.92, 50.71], [1.17, 8.17, 50.67], [4.61, 5.67, 50.67], [2.89, 9.54, 49.31], [0.01, 6.92, 49.2], [4.47, 8.12, 47.79], [1.31, 5.73, 47.79], [0.01, 9.54, 46.58], [2.89, 6.92, 46.65], [4.17, 5.5, 45.41], [1.6, 8.35, 45.41], [0.01, 6.92, 43.99], [2.89, 9.54, 43.99], [1.6, 5.5, 42.57], [4.17, 8.35, 42.57], [2.89, 6.93, 41.34], [0.01, 9.53, 41.4], [1.3, 8.11, 40.17], [4.48, 5.74, 40.17], [2.89, 9.54, 38.75], [0.01, 6.92, 38.75], [4.48, 8.11, 37.33], [1.3, 5.74, 37.33], [0.01, 9.54, 36.1], [2.89, 6.92, 36.16], [4.17, 5.5, 34.93], [1.6, 8.35, 34.93], [0.01, 6.92, 33.51], [2.89, 9.54, 33.51], [1.6, 5.5, 32.09], [4.17, 8.35, 32.09], [2.9, 6.91, 30.83], [0.04, 9.51, 30.92], [1.32, 8.11, 29.66], [4.51, 5.77, 29.64], [3.03, 9.41, 28.21], [0.03, 6.96, 28.19], [4.62, 8.17, 26.7], [1.35, 5.83, 26.77], [2.68, 7.36, 25.9]], "relaxed_positions_A": [[5.74, 6.18, 6.89], [2.87, 5.49, 7.46], [5.72, 1.03, 7.7], [5.74, 7.28, 8.19], [1.46, 3.85, 8.99], [4.29, 3.85, 9.0], [2.88, 1.53, 9.22], [4.3, 7.01, 9.15], [1.45, 7.02, 9.13], [0.0, 3.64, 9.87], [0.0, 2.11, 10.63], [2.88, 5.39, 10.98], [5.75, 4.82, 11.12], [2.87, 0.28, 11.55], [0.0, 7.56, 11.71], [2.88, 3.01, 12.05], [2.88, 1.48, 12.77], [4.27, 5.93, 13.47], [1.48, 5.93, 13.47], [0.0, 3.61, 13.61], [1.48, 1.3, 13.75], [4.27, 1.3, 13.75], [2.88, 5.74, 14.45], [2.88, 4.2, 15.17], [5.75, 7.49, 15.46], [2.88, 6.95, 15.66], [0.0, 2.38, 16.07], [2.88, 1.84, 16.27], [0.0, 5.14, 16.56], [0.0, 3.59, 17.28], [1.4, 0.2, 17.98], [4.35, 0.2, 17.98], [2.88, 5.72, 18.12], [4.35, 3.41, 18.26], [1.4, 3.41, 18.26], [0.0, 0.02, 18.96], [5.75, 6.33, 19.69], [2.87, 1.77, 20.01], [5.75, 1.21, 20.19], [2.93, 4.52, 20.58], [0.03, 3.96, 20.77], [2.8, 7.25, 21.13], [2.92, 5.7, 21.84], [4.25, 2.44, 22.42], [1.44, 2.13, 22.62], [5.54, 15.65, 22.59], [1.48, 5.44, 22.71], [4.39, 5.55, 22.71], [2.93, 2.17, 23.5], [3.34, 0.7, 24.29], [0.08, 3.96, 24.39], [2.8, 3.41, 24.63], [5.74, 14.02, 6.89], [2.87, 13.32, 7.46], [5.72, 8.87, 7.7], [5.74, 15.11, 8.19], [1.46, 11.68, 8.99], [4.29, 11.69, 9.0], [2.88, 9.37, 9.22], [4.3, 14.84, 9.15], [1.45, 14.86, 9.13], [0.0, 11.47, 9.87], [0.0, 9.95, 10.63], [2.88, 13.22, 10.98], [5.75, 12.66, 11.12], [2.87, 8.11, 11.55], [0.0, 15.39, 11.71], [2.88, 10.85, 12.05], [2.88, 9.32, 12.77], [4.27, 13.76, 13.47], [1.48, 13.76, 13.47], [0.0, 11.45, 13.61], [1.48, 9.13, 13.75], [4.27, 9.13, 13.75], [2.88, 13.58, 14.45], [2.88, 12.03, 15.17], [5.75, 15.33, 15.46], [2.88, 14.79, 15.66], [0.0, 10.21, 16.07], [2.88, 9.67, 16.27], [0.0, 12.97, 16.56], [0.0, 11.43, 17.28], [1.4, 8.04, 17.98], [4.35, 8.04, 17.98], [2.88, 13.56, 18.12], [4.35, 11.24, 18.26], [1.4, 11.24, 18.26], [0.0, 7.85, 18.96], [0.0, 14.14, 19.66], [2.88, 9.61, 20.0], [0.01, 9.06, 20.17], [2.82, 12.36, 20.6], [5.73, 11.8, 20.76], [2.97, 15.08, 21.17], [2.82, 13.53, 21.86], [4.28, 9.91, 22.6], [1.5, 10.22, 22.5], [0.18, 7.76, 22.52], [1.35, 13.38, 22.72], [4.26, 13.26, 22.75], [2.83, 9.86, 23.53], [2.48, 8.31, 24.2], [5.68, 11.73, 24.32], [3.01, 11.05, 24.72], [2.89, 1.69, 50.71], [1.17, 2.94, 50.67], [4.61, 0.44, 50.67], [2.88, 4.31, 49.31], [0.01, 1.69, 49.2], [4.46, 2.89, 47.8], [1.31, 0.5, 47.8], [0.01, 4.31, 46.58], [2.89, 1.69, 46.65], [4.17, 0.27, 45.41], [1.6, 3.12, 45.41], [0.01, 1.69, 44.0], [2.89, 4.31, 43.99], [1.6, 0.27, 42.57], [4.17, 3.12, 42.57], [2.88, 1.7, 41.34], [0.01, 4.3, 41.41], [1.3, 2.88, 40.17], [4.48, 0.51, 40.17], [2.89, 4.31, 38.76], [0.01, 1.69, 38.75], [4.47, 2.88, 37.33], [1.3, 0.51, 37.33], [0.01, 4.31, 36.1], [2.88, 1.69, 36.17], [4.17, 0.27, 34.93], [1.6, 3.12, 34.93], [0.01, 1.69, 33.51], [2.89, 4.31, 33.51], [1.6, 0.27, 32.09], [4.17, 3.12, 32.09], [2.88, 1.69, 30.85], [5.75, 4.32, 30.92], [1.3, 2.87, 29.68], [4.46, 0.46, 29.74], [2.82, 4.37, 28.22], [0.0, 1.64, 28.33], [4.43, 2.8, 26.99], [1.04, 0.43, 26.74], [2.97, 1.31, 26.21], [2.89, 12.14, 50.71], [1.17, 13.38, 50.67], [4.61, 10.89, 50.67], [2.88, 14.75, 49.31], [0.01, 12.14, 49.2], [4.46, 13.33, 47.8], [1.31, 10.95, 47.8], [0.01, 14.75, 46.58], [2.89, 12.14, 46.65], [4.17, 10.71, 45.41], [1.6, 13.57, 45.41], [0.01, 12.14, 44.0], [2.89, 14.75, 43.99], [1.6, 10.71, 42.57], [4.17, 13.56, 42.57], [2.88, 12.14, 41.34], [0.01, 14.75, 41.41], [1.3, 13.32, 40.17], [4.48, 10.95, 40.17], [2.89, 14.75, 38.76], [0.01, 12.14, 38.75], [4.47, 13.32, 37.33], [1.3, 10.95, 37.33], [0.01, 14.75, 36.1], [2.88, 12.14, 36.17], [4.17, 10.71, 34.93], [1.6, 13.57, 34.93], [0.01, 12.14, 33.51], [2.89, 14.75, 33.51], [1.6, 10.71, 32.09], [4.17, 13.56, 32.09], [2.86, 12.16, 30.86], [0.02, 14.74, 30.97], [1.34, 13.39, 29.7], [4.44, 10.94, 29.78], [2.83, 14.92, 28.14], [5.73, 12.16, 28.43], [4.51, 13.32, 26.93], [1.11, 10.82, 27.09], [2.94, 11.87, 26.55], [2.89, 6.91, 50.71], [1.17, 8.16, 50.67], [4.61, 5.67, 50.67], [2.88, 9.53, 49.31], [0.01, 6.92, 49.2], [4.46, 8.11, 47.8], [1.31, 5.73, 47.8], [0.01, 9.53, 46.58], [2.89, 6.92, 46.65], [4.17, 5.49, 45.41], [1.6, 8.34, 45.41], [0.01, 6.92, 44.0], [2.89, 9.53, 43.99], [1.6, 5.49, 42.57], [4.17, 8.34, 42.57], [2.88, 6.92, 41.34], [0.01, 9.53, 41.41], [1.3, 8.1, 40.17], [4.48, 5.73, 40.17], [2.89, 9.53, 38.76], [0.01, 6.92, 38.75], [4.47, 8.1, 37.33], [1.3, 5.73, 37.33], [0.01, 9.53, 36.1], [2.88, 6.92, 36.17], [4.17, 5.49, 34.93], [1.6, 8.34, 34.93], [0.01, 6.92, 33.51], [2.89, 9.53, 33.51], [1.6, 5.49, 32.09], [4.17, 8.34, 32.09], [2.9, 6.9, 30.82], [0.04, 9.5, 30.94], [1.32, 8.11, 29.64], [4.51, 5.76, 29.61], [3.05, 9.42, 28.24], [0.02, 6.97, 28.18], [4.6, 8.15, 26.67], [1.34, 5.82, 26.75], [2.66, 7.35, 25.86]], "largest_force_eV_per_A": 0.039}, "notes_on_the_results": {"known_limit": "Our DFT code often warns that a k-mesh, which is shifted off Γ, lacks the crystal's symmetry. For 107 bulk crystals with that warning, the HSE06 gaps were within 0.1 eV of VASP's. Its effect on the slabs is untested. ", "warnings": ["Cu₂HgGeS₄'s bare levels, and so the dipole, are those of its partly filled plane, and may be far from a real surface's. So may the line-up, where the crystals hardly bond."]}, "run_times": ["structure search with the learned potential PET-MAD and D3 (224 atoms): 689 s on 16 vCPUs (AMD EPYC).", "r²SCAN+rVV10 potentials and edges of a bulk crystal in our DFT code, 2 runs (8 to 13 atoms): 6 s each on 16 vCPUs (AMD EPYC).", "HSE06 band edges of a bulk crystal in our DFT code, 2 runs (8 to 13 atoms): 14 to 21 s each on 16 vCPUs (AMD EPYC).", "r²SCAN+rVV10 relaxation of a slab in our DFT code, 3 runs (104 to 224 atoms): 239 to 3,056 s each on 16 vCPUs (Intel Xeon).", "r²SCAN+rVV10 single point of a slab in our DFT code, 3 runs (104 to 224 atoms): 79 to 506 s each on 16 vCPUs (Intel Xeon)."]}